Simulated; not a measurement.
{"reaction": "Ir(EtCp)(chd) + SiH4 → Ir(SiH3)(chd) + EtCpH", "what": "Silylation in the gas: the SiH3 of SiH4 takes the place of EtCp on Ir, and that leaves with its H.", "abbreviations": {"EtCpH": "1-ethylcyclopentadiene, C7H10", "EtCp": "ethylcyclopentadienyl, C7H9", "chd": "1,3-cyclohexadiene, C6H8"}, "about": "One reaction of two uncharged molecules in the gas. The first is a precursor for atomic layer or chemical vapour deposition, a fragment of one or the product of its earlier exchanges, and the other a co-reactant, etchant, by-product or radical that it may meet. Such reactions run where doses overlap, and are only analogues of those on a surface. The reaction was listed by rule, so the same pair may react faster in another way, and its molecules may never have been made. Each is taken as a monomer, though some, such as BH3 and many of Al's, dimerise. Formulas show which atoms are joined, and no multiple bonds.", "method": {"program": "PySCF 2.15.1, in Gaussian basis sets with density fitting. Elements beyond Kr have scalar-relativistic core potentials, and lighter ones no relativity.", "search": "The learned potential OrbMol-v2 searched each molecule's shapes, conformers and spins. It sought the path from random guesses with the bonds half made, and by drawing the free molecules together, and followed each saddle down on both sides. Isomers of one complex are taken to interconvert freely.", "structures": "The lowest few forms of each molecule and the lowest path's saddles were relaxed in ωB97X-D3(BJ), in def2-TZVP with def2-SVP on C and H. So were that path's intermediates, and the reactants' complex and the deepest one where the potential binds them by over 34 kJ/mol, in one whole spin. That functional also gave the harmonic vibrations (by finite differences), the dipoles, the Mayer bond orders and the Hirshfeld charges, whose free atoms are spherical, spin-restricted Hartree–Fock ones.", "energies": "Single points on those structures in def2-TZVPD, with no counterpoise correction. ωB97M-V is the main method, and each molecule has the spin that is lowest in it. Open shells are unrestricted, and so is a singlet saddle, pair's complex or molecule with a partly filled d shell, where ωB97X-D3(BJ) finds that lower. Those states were tested for stability only in that functional, from which the others start. The d⁰ molecules of Cr, Ru and Os were tested too, unless a doubt says otherwise, but are taken as open shells only where all four functionals prefer that by 8 kJ/mol or more, since exact exchange favours it. Other singlet molecules are restricted and untested. r²SCAN has no exact exchange, and usually puts barriers too low. Spin–orbit coupling is left out, but for the levels of free O, OH and halogen atoms, which are from separate first-order PBE0 runs in our DFT code.", "thermal_terms": "Ideal gases at 1 bar, of rigid rotors with unscaled harmonic vibrations, each in one conformer. The entropy of modes under about 100 cm⁻¹ is damped by Grimme's formula. All the methods share these terms.", "rates": "Transition-state theory from the free reactants over each saddle, with Eckart's tunnelling. That is in series with their meeting, as hard spheres 5 Å across, and with the products' parting, by detailed balance with such a meeting (or for a single product, with its falling apart at kT/h). They're forward rates, in the limit of high pressure, with any complex in a steady state. An error of 10 kJ/mol changes one eightfold at 300 °C. The shared entropies' error can be tenfold too, and isn't in the spread."}, "known_errors": ["Against measurements on small molecules, ωB97M-V missed three of our five marks. Its reaction enthalpies are off by 7 kJ/mol on average (8%) in 27 cases with no transition metal, which passed, and by 20 (24%) in 14 with one, which missed. Its 16 rates of abstraction are off threefold on average, which passed. Its 12 other rates are off twentyfold, and their changes between like cases by 106%, which missed. The worst are its only two of transition metals: Ti(NMe2)4 with NH3 is ten million times too slow, for no known reason, and Fe(CO)4 with H2, which changes spin, 20,000 times too fast. Its 20 activation energies are off by 7 kJ/mol (42%), which missed. In that order CCSD(T), which lacks that Ti case, is off by 6%, 16%, elevenfold, eightfold and 21%. Four more cases have no calculated rate. Nearly all the rates are of silanes and germanes, and none is of Mo, W, Ru, Rh or Ir, nor of an exchange between centres, a silylation, an addition to an oxo or a transfer of O.", "In 47 random cases with a rate, most of them small, a separate search from other random starts gave one over ten times higher in 1 (2%), by 300,000 times, and over ten times lower in 2.", "DFT refines only the potential's lowest saddle for a stage, unless that fails. "], "molecules": {"Ir(EtCp)(chd)": {"spin": "singlet", "reacting_bonds": ["Ir–C 2.19 Å, order 0.48; summed over that group's 5 donor atoms, 2.12"], "charges_e": ["Ir +0.15"], "dipole_D": 1.07, "symmetry_number": 1}, "SiH4": {"spin": "singlet", "reacting_bonds": ["H–Si 1.48 Å, order 0.96"], "dipole_D": 0.0, "symmetry_number": 12}, "Ir(SiH3)(chd)": {"spin": "singlet", "reacting_bonds": ["Ir–Si 2.38 Å, order 0.99"], "charges_e": ["Ir +0.13"], "dipole_D": 4.38, "symmetry_number": 1}, "EtCpH": {"spin": "singlet", "reacting_bonds": ["H–C 1.11 Å, order 0.92"], "dipole_D": 0.76, "symmetry_number": 1}}, "reaction_enthalpy_at_298_K_kJ_mol": {"ωB97M-V": 216.0, "PW6B95-D3(BJ)": 209.0, "PBE0-D3(BJ)": 202.3, "r²SCAN-D4": 193.7, "range": "22.3 kJ/mol, 11% of their mean size", "signs": "agree"}, "of_which_zero_point_kJ_mol": 3.2, "reaction_entropy_at_298_K_J_mol_K": 61.0, "ωB97M-V_reaction_free_energy_at_1_bar_kJ_mol": {"100 °C": 193.2, "200 °C": 187.1, "300 °C": 180.9, "400 °C": 174.8}, "paths": [{"whole_spin": "singlet", "tries": 116, "path": "The lowest found. A lower one may exist.", "stages": [{"saddle_between": "the reactants' complex and the products' complex, by descents on the potential, whose saddle is like this one", "imaginary_mode_cm-1": "728i", "enthalpy_over_the_free_reactants_at_298_K_kJ_mol": {"ωB97M-V": 103.4, "PW6B95-D3(BJ)": 108.2, "PBE0-D3(BJ)": 87.4, "r²SCAN-D4": 84.0, "range": "24.2 kJ/mol, 25% of their mean size", "signs": "agree"}, "of_which_zero_point_kJ_mol": 1.8, "entropy_at_298_K_J_mol_K": -153.2, "parting": ["Ir–C 2.10 Å, order 0.48; summed over that group's 5 donor atoms, 1.52", "H–Si 2.46 Å, order 0.11"], "forming": ["Ir–Si 2.38 Å, order 0.85", "H–C 1.64 Å, order 0.35"], "other_bonds_between_the_two": ["Ir–H 1.66 Å, order 0.54"], "charge_on_the_first_reactants_atoms_e": 0.14, "structure_Å": "Ir 0.00 0.00 0.00; C -0.29 -5.35 0.35; H -0.35 -5.59 1.42; H -1.28 -5.00 0.02; H -0.06 -6.27 -0.20; C 0.77 -4.28 0.08; H 1.77 -4.67 0.33; H 0.80 -4.05 -1.00; C 0.54 -3.00 0.83; C -0.54 -2.59 1.53; H -1.44 -3.18 1.73; C -0.38 -1.16 1.89; H -1.00 -0.67 2.65; C 0.99 -0.82 1.66; H 1.62 -0.10 2.18; C 1.42 -1.79 0.67; H 2.44 -1.85 0.29; C 1.12 1.71 -0.69; H 2.21 1.73 -0.67; C 0.33 2.09 0.44; H 0.78 2.42 1.38; C -1.08 1.82 0.26; H -1.69 1.88 1.17; C -1.78 2.29 -1.01; H -1.99 3.37 -0.94; H -2.75 1.78 -1.08; C -0.90 1.96 -2.23; H -1.46 1.37 -2.96; H -0.57 2.88 -2.74; C 0.33 1.18 -1.78; H 0.90 0.71 -2.59; Si -1.89 -1.13 -0.89; H -3.08 -1.05 0.02; H 0.54 -1.42 -0.67; H -1.72 -2.59 -1.17; H -2.36 -0.56 -2.18"}], "lowest_complexes_found": [{"what": "the products' complex", "enthalpy_over_the_free_reactants_at_298_K_kJ_mol": {"ωB97M-V": -23.5, "PW6B95-D3(BJ)": -17.8, "PBE0-D3(BJ)": -34.4, "r²SCAN-D4": -26.5, "range": "16.6 kJ/mol, 65% of their mean size", "signs": "agree"}, "entropy_at_298_K_J_mol_K": -165.2, "parting": ["Ir–C 2.15 Å, order 0.48; summed over that group's 5 donor atoms, 2.12", "H–Si 2.58 Å, order 0.00"], "forming": ["Ir–Si 2.38 Å, order 0.85", "H–C 1.10 Å, order 0.95"], "charge_on_the_first_reactants_atoms_e": 0.11}]}], "rates": {"°C": [100, 200, 300, 400], "log10_rate_constant_cm3_per_molecule_and_s": {"ωB97M-V": [-36.6, -30.2, -26.0, -23.1], "PW6B95-D3(BJ)": [-35.7, -29.4, -25.4, -22.7], "PBE0-D3(BJ)": [-34.7, -28.7, -24.7, -22.0], "r²SCAN-D4": [-33.5, -27.7, -24.0, -21.4], "range": [3.1, 2.5, 2.0, 1.7]}, "ωB97M-V_log10_chance_per_collision": [-27.2, -20.8, -16.7, -13.8], "ωB97M-V_limited_at_300_°C_by": "the products' parting, so this is only a ceiling, and the need to line up can make the real rate far lower", "ωB97M-V_tunnelling_factor_at_the_highest_saddle": [1.0, 1.0, 1.0, 1.0]}, "doubts": ["Some of these results are doubtful; see the notes after them."], "notes_on_the_results": {"doubts": ["On the potential the singlet saddle's descent towards the reactants stops in a strained form, about 85 kJ/mol over them. The way between the two wasn't sought, so the barrier may be higher."]}, "run_times": ["search over shapes, conformers and spins, with the learned potential OrbMol-v2 (31 atoms): 228 s on 16 vCPUs (AMD EPYC).", "ωB97X-D3(BJ) relaxations and vibrations, and single points in four functionals, in PySCF, 2 runs (19 to 31 atoms): 877 to 3,992 s each on 16 vCPUs (AMD EPYC).", "search over shapes, conformers and spins, with the learned potential OrbMol-v2, 3 runs (5 to 19 atoms): 13 to 58 s each on 4 vCPUs (AMD EPYC, Intel Xeon).", "ωB97X-D3(BJ) relaxations and vibrations, and single points in four functionals, in PySCF, 2 runs (5 to 17 atoms): 24 to 633 s each on 4 vCPUs (AMD EPYC).", "ωB97X-D3(BJ) relaxations and vibrations, and single points in four functionals, in PySCF (19 atoms): 864 s on 8 vCPUs (AMD EPYC).", "search for a reaction's path, with the learned potential OrbMol-v2 (36 atoms): 2,424 s on 16 vCPUs (AMD EPYC).", "ωB97X-D3(BJ) saddle search and vibrations, and single points in four functionals, in PySCF (36 atoms): 5,281 s on 16 vCPUs (AMD EPYC).", "ωB97X-D3(BJ) relaxation of a complex, its vibrations, and single points in four functionals, in PySCF (36 atoms): 5,034 s on 16 vCPUs (AMD EPYC)."]}